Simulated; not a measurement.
{"formula": "FeRu4Ga3", "space_group": "I4/mmm", "property": "orbital make-up of the electronic states", "method": {"name": "r²SCAN, with Löwdin's projections of the states", "program": "our DFT code", "known_error": "In our tests on 61 crystals, our DFT code and VASP agreed within 0.05 eV on a centre and 1 point on a share nine times in ten, but another choice of orbitals often changes a share by 10 to 60% of itself, and typically moves a centre by 0.1 eV, or by 0.3 for an early metal's d and 0.7 for a metal's p."}, "notes": ["Our DFT code projects the states on free atoms' orbitals, made orthogonal by Löwdin's method, and our own script averages over energy, so counts and shares are approximate.", "A shell's centre is the mean energy of the middle 80% of its filled states, over all its element's atoms, and its marks are the means around their 10% and 90% points. Its count includes its share of the bonds, so a formally empty shell has one too.", "Energies are from the Fermi level, and states are counted down to −12 eV, or −17 for Ga 4s and Ga 4p. A shell may have gaps between its marks, so its centre is a mean and needn't be a level. Weight in a distant band can pull a mark far out, and the centre too.", "Densities of states are of both spins, and are converged to about 5%, except beside narrow peaks and in dips. Those at the Fermi level are averaged over about 0.1 eV, so beside a steep edge they take in its tail.", "The rest of the states lies in shells that aren't named, such as most elements' outer s, or in no orbital, as between the atoms. Most metals' empty p shells aren't projected on, so their neighbours' counts and shares take in part of that weight.", "The remaining notes are on the crystal's structure and ground state.", "r²SCAN can give a metal moments that are too large, or that the real one lacks, and can choose the wrong order."], "structure": {"cell": {"a": 4.218, "c": 11.968}, "sites": [["Fe", "2a", 0, 0, 0], ["Ru", "8g", 0, 0.5, 0.1239], ["Ga", "2b", 0, 0, 0.5], ["Ga", "4e", 0, 0, 0.2494]], "relaxed_in": "r²SCAN", "starting_structure": "a guess, made by putting other elements into another crystal's structure, and relaxing or resizing it with learned potentials"}, "values": {"filled_shells": {"Fe 3d": {"electrons_per_atom": 6.4, "centre_eV": -3.51, "lower_mark_eV": -5.0, "upper_mark_eV": -1.5}, "Ru 4d": {"electrons_per_atom": 7.5, "centre_eV": -2.31, "lower_mark_eV": -5.1, "upper_mark_eV": -0.5}, "Ga 4s": {"electrons_per_atom": 1.0, "centre_eV": -7.5, "lower_mark_eV": -9.5, "upper_mark_eV": -3.9}, "Ga 4p": {"electrons_per_atom": 2.1, "centre_eV": -3.93, "lower_mark_eV": -7.5, "upper_mark_eV": -1.3}}, "states_at_the_fermi_level_per_eV_per_atom": 0.7, "mean_states_per_eV_per_atom_in_ranges_from_the_fermi_level": {"−1.5 to 0 eV": 1.02, "−0.3 to 0 eV": 0.86, "0 to 0.3 eV": 0.57, "0 to 1.5 eV": 0.51}, "shares_at_the_fermi_level_percent": {"Ru 4d": 85, "Fe 3d": 6, "Ga 4p": 5, "Ga 4s": 1, "the rest": 3}, "states_at_the_fermi_level_per_eV_per_atom_of_its_element": {"Fe 3d": 0.32, "Ru 4d": 1.19, "Ga 4s": 0.012, "Ga 4p": 0.099}}, "ground_state": {"method": "r²SCAN", "program": "our DFT code", "energy_above_hull_meV_per_atom": 0, "magnetic_order": "antiferromagnetic"}, "notes_on_the_results": {"notes": ["Within 1.5 eV of the Fermi level the density of states, per eV and atom and averaged over about 0.1 eV, is highest (1.22) at the lower end of that range. Within 1.5 eV of the Fermi level it is lowest (0.36) at +0.95 eV."]}, "run_times": {"this_property": ["Our DFT code, r²SCAN single point with density of states (16 atoms, 405 k-points, 2,601-point k-mesh for the density of states, spin-polarised): 2.8 min on 16 vCPUs (AMD EPYC)."]}}